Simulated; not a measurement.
{"material": "Fd-3m La₂Zr₂O₇(110) on Fm-3m SrO(100)", "family": "junctions of semiconductors and insulators", "design": {"substrate": "SrO", "film": "La2Zr2O7", "fit": 1}, "method": "One abrupt interface between two stoichiometric slabs in vacuum, at 0 K, with the film strained to the substrate. Indices are on the axes of each space group's standard setting. Each crystal was relaxed beforehand in r²SCAN+rVV10 in VASP. The learned potential PET-MAD ranked its faces and endings, and with D3 chose the arrangement, and but for magnetic metals and some other magnets set the film's thinning and inner displacements and each slab's far face, which DFT holds as they are. r²SCAN+rVV10 in our DFT code (PAW, 480 eV, dipole correction) relaxed up to 6 Å on each side of the interface, and the same atoms of each slab alone, for up to three pairs of endings. The values are those of the pair with the highest work of separation less the cost of its two cuts, which is the potential's less what the bare slabs gain in DFT. Band edges are those of the unstrained bulk crystals in HSE06, plus any spin–orbit shift from r²SCAN in VASP, lined up by the atoms' potentials in each slab's middle, and followed to the interface along any field there.", "check_against_measurements": {"summary": "The valence offsets were compared with published measurements on 103 pairs, whatever face was measured, and the conduction offsets on 40, many of them derived from measured gaps. They were 0.91 and 0.93 eV off (root mean square). Half of the valence offsets were within 0.38 eV, but 19 missed by over 1 eV, and the worst by 3.9 eV. Sorted afterwards, those with a face that is said to be made neutral by a partly filled plane, or with a warning of a field, did no better than predicting no change, and those with a gap of over 6 eV were about 1.2 eV off. The work and the dipole are unchecked. About a fifth of the library was added after this comparison: most of its magnets, ordered alloys and semimetals, every crystal of over 24 atoms, and those with Pr, Nd or a noble gas.", "properties": {"valence offset": {"bar": "missed, with a mean error in a change of 0.92 eV, against a bar of 0.35 and 1.76 for predicting no change", "least_change_taken_as_resolved": "0.95 eV"}, "conduction offset": {"bar": "missed, with a mean error in a change of 0.70 eV, against a bar of 0.35 and 1.42 for predicting no change", "least_change_taken_as_resolved": "0.95 eV"}}}, "known_limit": "Our DFT code often warns that a k-mesh, which is shifted off Γ, lacks the crystal's symmetry. For 107 bulk crystals with that warning, the HSE06 gaps were within 0.1 eV of VASP's. Its effect on the slabs is untested.", "warnings": ["Nothing tests how far the two crystals would react in time, or whether this interface could be grown. Other faces, endings or oxygen contents can give very different values."], "caution": "Some of these results are doubtful; see the notes after them.", "substrate": {"formula": "SrO", "space_group": "Fm-3m", "lattice_lengths_A": [5.149, 5.149, 5.149], "face": "(100)", "cells_in_the_ending": 1, "outer_planes_before_relaxing": "SrO, SrO at 2.6 Å", "on_the_relaxed_bare_face": "each element's outermost atom lies at a depth of 0.0 Å for Sr and 0.1 Å for O", "hse06_gap_eV": 4.77, "r2scan_rvv10_gap_without_spin_orbit_coupling_eV": 3.75, "spin_orbit_coupling_included": true, "bare_ionisation_energy_eV": 4.81, "bare_electron_affinity_eV": 0.04}, "film": {"formula": "La2Zr2O7", "space_group": "Fd-3m", "lattice_lengths_A": [10.784, 10.784, 10.784], "face": "(110)", "cells_in_the_ending": 1, "outer_planes_before_relaxing": "O₂, LaZr at 0.3 Å, O₂ at 0.7 Å, La₂Zr₂O₆ at 2.2 Å (the cut goes through a plane of O₄, and leaves it partly filled, with O₂)", "on_the_relaxed_bare_face": "each element's outermost atom lies at a depth of 0.0 Å for O, 0.2 Å for La and 0.4 Å for Zr", "note": "The lattice lengths are the unstrained crystal's, and the bare levels the strained film's.", "hse06_gap_eV": 5.55, "r2scan_rvv10_gap_without_spin_orbit_coupling_eV": 4.49, "spin_orbit_coupling_included": true, "bare_ionisation_energy_eV": 6.68, "bare_electron_affinity_eV": 1.14}, "fit": "1 cell of La₂Zr₂O₇(110) on 6 of SrO(100), with [1-10] along [011], in 79.5 Å² and 194 atoms; the film is strained by +1.3% and −4.5% in the plane and +1.3% along its normal", "values": {"valence_offset_eV": -0.78, "conduction_offset_eV": -0.0, "work_of_separation_J_per_m2": 1.12, "shortest_distance_across_A": 2.1, "interface_dipole_eV": 1.1, "alignment": "between types I and II, as the two conduction edges are nearly level"}, "standard_errors": {}, "definitions": {"valence_offset_eV": "The film's valence edge less the substrate's.", "conduction_offset_eV": "The film's conduction edge less the substrate's.", "work_of_separation_J_per_m2": "The energy to part the interface into two relaxed slabs, with the film still strained.", "shortest_distance_across_A": "The shortest distance between an atom of the substrate and one of the film.", "interface_dipole_eV": "How far joining raises the film's levels against the substrate's, from where a common vacuum level puts them."}, "search": ["the learned potential PET-MAD, with D3's dispersion, relaxed 32 placings, and has a work of separation of 1.09 J/m² for this one", "SrO ends, before relaxing and in one cell of its face, in SrO, SrO at 2.6 Å", "La₂Zr₂O₇ ends, before relaxing and in one cell of its face, in O₂, LaZr at 0.3 Å, O₂ at 0.7 Å, La₂Zr₂O₆ at 2.2 Å (the cut goes through a plane of O₄, and leaves it partly filled, with O₂)"], "other_endings": [], "bonding": "shortest distance across 2.10 Å (Zr–O, the film's atom first); contacts within 1.17 times their covalent radii and 0.7 Å of both atoms' shortest: Zr–O 1.3 per nm² at 2.10 Å, La–O 1.3 per nm² at 2.34 Å, O–Sr 5.0 per nm² at 2.39–2.68 Å", "structure": {"cell_A": [[7.282, 0.0, 0.0], [0.0, 10.922, 0.0], [0.0, 0.0, 50.4]], "symbols": "Sr O Sr O Sr O Sr O Sr O Sr O Sr O Sr O Sr O Sr O Sr O Sr O Sr O Sr O Sr O Sr O Sr O Sr O Sr O Sr O Sr O Sr O Sr O Sr O Sr O Sr O Sr O Sr O Sr O Sr O Sr O Sr O Sr O Sr O Sr O Sr O Sr O Sr O Sr O Sr O Sr O Sr O O O La Zr O O La La Zr Zr O O O O O O O O O O La La Zr Zr O O O O La La Zr Zr O O O O O O O O O O La La Zr Zr O O O O La La Zr Zr O O O O O O O O O O La La Zr Zr O O O O La La Zr Zr O O O O O O O O O O La La Zr Zr O O O O La La Zr Zr O O O O O O O O La Zr O O", "substrate_atoms": 84, "positions_from_the_learned_potential_A": [[7.28, 0.0, 6.58], [1.82, 1.82, 6.65], [1.82, 1.82, 9.13], [7.28, 0.0, 9.13], [0.0, 0.0, 11.71], [1.82, 1.82, 11.71], [1.82, 1.82, 14.28], [0.0, 0.0, 14.28], [0.0, 0.0, 16.86], [1.82, 1.82, 16.86], [1.82, 1.85, 19.4], [0.01, 10.89, 19.42], [7.28, 0.17, 21.96], [1.82, 1.88, 21.83], [7.28, 3.64, 6.58], [1.82, 5.46, 6.65], [1.82, 5.46, 9.13], [7.28, 3.64, 9.13], [-0.0, 3.64, 11.71], [1.82, 5.46, 11.71], [1.82, 5.46, 14.28], [-0.0, 3.64, 14.28], [-0.0, 3.64, 16.86], [1.82, 5.46, 16.86], [1.82, 5.44, 19.42], [7.28, 3.65, 19.43], [0.01, 3.63, 22.05], [1.83, 5.41, 21.87], [7.28, 7.28, 6.58], [1.82, 9.1, 6.65], [1.82, 9.1, 9.13], [7.28, 7.28, 9.13], [-0.0, 7.28, 11.71], [1.82, 9.1, 11.71], [1.82, 9.1, 14.28], [-0.0, 7.28, 14.28], [-0.0, 7.28, 16.86], [1.82, 9.1, 16.86], [1.82, 9.1, 19.45], [0.02, 7.3, 19.48], [0.04, 7.11, 22.08], [1.83, 9.1, 22.25], [3.64, 0.0, 6.58], [5.46, 1.82, 6.65], [5.46, 1.82, 9.13], [3.64, 0.0, 9.13], [3.64, -0.0, 11.71], [5.46, 1.82, 11.71], [5.46, 1.82, 14.28], [3.64, -0.0, 14.28], [3.64, -0.0, 16.86], [5.46, 1.82, 16.86], [5.46, 1.85, 19.4], [3.64, 10.89, 19.42], [3.65, 0.17, 21.96], [5.46, 1.88, 21.85], [3.64, 3.64, 6.58], [5.46, 5.46, 6.65], [5.46, 5.46, 9.13], [3.64, 3.64, 9.13], [3.64, 3.64, 11.71], [5.46, 5.46, 11.71], [5.46, 5.46, 14.28], [3.64, 3.64, 14.28], [3.64, 3.64, 16.86], [5.46, 5.46, 16.86], [5.46, 5.46, 19.44], [3.65, 3.65, 19.43], [3.64, 3.63, 22.05], [5.47, 5.46, 21.92], [3.64, 7.28, 6.58], [5.46, 9.1, 6.65], [5.46, 9.1, 9.13], [3.64, 7.28, 9.13], [3.64, 7.28, 11.71], [5.46, 9.1, 11.71], [5.46, 9.1, 14.28], [3.64, 7.28, 14.28], [3.64, 7.28, 16.86], [5.46, 9.1, 16.86], [5.46, 9.08, 19.48], [3.63, 7.31, 19.48], [3.61, 7.11, 22.08], [5.47, 9.05, 22.11], [0.14, 10.46, 43.82], [3.52, 10.46, 43.82], [5.47, 8.98, 43.62], [1.83, 9.35, 43.44], [3.27, 7.83, 43.14], [0.39, 7.83, 43.14], [3.69, 0.94, 41.76], [7.25, 0.94, 41.77], [3.57, 6.44, 41.66], [0.09, 6.45, 41.67], [5.47, 10.15, 41.72], [1.83, 2.17, 41.66], [1.83, 5.45, 41.88], [5.47, 6.43, 42.3], [1.83, 10.06, 41.61], [5.47, 2.53, 41.7], [3.42, 7.76, 40.14], [3.92, 5.02, 40.13], [7.02, 5.02, 40.13], [0.24, 7.76, 40.14], [1.83, 3.62, 39.89], [5.47, 9.28, 39.63], [1.83, 9.13, 39.73], [5.47, 3.61, 39.9], [0.33, 10.47, 39.4], [6.96, 2.26, 39.41], [3.98, 2.26, 39.41], [3.33, 10.47, 39.4], [0.01, 6.38, 37.85], [3.65, 6.38, 37.85], [0.01, 0.92, 37.85], [3.65, 0.92, 37.85], [1.83, 4.97, 37.85], [5.47, 7.79, 37.85], [5.47, 10.91, 37.85], [1.83, 1.85, 37.85], [5.47, 4.5, 37.85], [1.83, 8.25, 37.85], [6.98, 2.26, 36.24], [0.32, 10.5, 36.25], [3.34, 10.49, 36.25], [3.95, 2.26, 36.24], [5.47, 9.11, 35.92], [1.83, 3.65, 35.92], [5.47, 3.65, 35.92], [1.83, 9.11, 35.92], [3.95, 5.03, 35.59], [3.34, 7.72, 35.59], [0.31, 7.72, 35.59], [6.99, 5.03, 35.59], [3.65, 0.92, 33.99], [0.01, 0.92, 33.99], [3.65, 6.38, 33.99], [0.01, 6.38, 33.99], [5.47, 10.43, 33.99], [1.83, 2.32, 33.99], [1.83, 5.45, 33.98], [5.47, 7.31, 33.99], [1.83, 9.97, 33.99], [5.47, 2.79, 33.99], [3.34, 7.72, 32.38], [3.96, 5.04, 32.38], [6.98, 5.03, 32.38], [0.31, 7.72, 32.38], [1.83, 3.65, 32.06], [5.47, 9.11, 32.05], [1.83, 9.11, 32.05], [5.47, 3.65, 32.06], [0.31, 10.5, 31.73], [6.99, 2.26, 31.73], [3.96, 2.26, 31.73], [3.34, 10.49, 31.73], [0.01, 6.38, 30.12], [3.65, 6.38, 30.12], [0.01, 0.92, 30.12], [3.65, 0.92, 30.12], [1.83, 4.97, 30.13], [5.47, 7.79, 30.12], [5.47, 10.91, 30.12], [1.83, 1.85, 30.13], [5.47, 4.5, 30.12], [1.83, 8.25, 30.12], [6.96, 2.27, 28.57], [0.33, 10.47, 28.57], [3.32, 10.47, 28.57], [3.97, 2.27, 28.57], [5.47, 9.28, 28.35], [1.83, 3.62, 28.08], [5.47, 3.6, 28.05], [1.83, 9.14, 28.18], [3.91, 5.02, 27.8], [3.44, 7.77, 27.78], [0.22, 7.77, 27.77], [7.03, 5.02, 27.8], [3.66, 0.92, 26.29], [7.27, 0.92, 26.3], [3.57, 6.43, 26.29], [0.09, 6.43, 26.29], [5.47, 10.28, 26.36], [1.83, 2.25, 26.26], [1.83, 5.45, 26.05], [5.47, 6.39, 25.65], [1.83, 9.97, 26.33], [5.47, 2.54, 26.27], [3.28, 7.73, 24.67], [0.38, 7.72, 24.67], [5.47, 8.97, 24.44], [1.83, 9.28, 24.34], [0.13, 10.51, 24.27], [3.52, 10.51, 24.27]], "relaxed_positions_A": [[7.28, 0.0, 6.58], [1.82, 1.82, 6.65], [1.82, 1.82, 9.13], [7.28, 0.0, 9.13], [0.0, 0.0, 11.71], [1.82, 1.82, 11.71], [1.82, 1.82, 14.28], [0.0, 0.0, 14.28], [0.0, 0.0, 16.86], [1.82, 1.82, 16.86], [1.82, 1.84, 19.39], [0.01, 10.89, 19.42], [7.28, 0.16, 21.96], [1.82, 1.88, 21.82], [7.28, 3.64, 6.58], [1.82, 5.46, 6.65], [1.82, 5.46, 9.13], [7.28, 3.64, 9.13], [0.0, 3.64, 11.71], [1.82, 5.46, 11.71], [1.82, 5.46, 14.28], [0.0, 3.64, 14.28], [0.0, 3.64, 16.86], [1.82, 5.46, 16.86], [1.82, 5.44, 19.41], [7.28, 3.64, 19.43], [0.01, 3.63, 22.02], [1.82, 5.41, 21.85], [7.28, 7.28, 6.58], [1.82, 9.1, 6.65], [1.82, 9.1, 9.13], [7.28, 7.28, 9.13], [0.0, 7.28, 11.71], [1.82, 9.1, 11.71], [1.82, 9.1, 14.28], [0.0, 7.28, 14.28], [0.0, 7.28, 16.86], [1.82, 9.1, 16.86], [1.82, 9.09, 19.45], [0.02, 7.3, 19.49], [0.04, 7.11, 22.08], [1.83, 9.1, 22.25], [3.64, 0.0, 6.58], [5.46, 1.82, 6.65], [5.46, 1.82, 9.13], [3.64, 0.0, 9.13], [3.64, 0.0, 11.71], [5.46, 1.82, 11.71], [5.46, 1.82, 14.28], [3.64, 0.0, 14.28], [3.64, 0.0, 16.86], [5.46, 1.82, 16.86], [5.46, 1.84, 19.39], [3.64, 10.89, 19.42], [3.65, 0.16, 21.96], [5.46, 1.87, 21.84], [3.64, 3.64, 6.58], [5.46, 5.46, 6.65], [5.46, 5.46, 9.13], [3.64, 3.64, 9.13], [3.64, 3.64, 11.71], [5.46, 5.46, 11.71], [5.46, 5.46, 14.28], [3.64, 3.64, 14.28], [3.64, 3.64, 16.86], [5.46, 5.46, 16.86], [5.46, 5.46, 19.44], [3.65, 3.64, 19.43], [3.64, 3.63, 22.02], [5.46, 5.45, 21.9], [3.64, 7.28, 6.58], [5.46, 9.1, 6.65], [5.46, 9.1, 9.13], [3.64, 7.28, 9.13], [3.64, 7.28, 11.71], [5.46, 9.1, 11.71], [5.46, 9.1, 14.28], [3.64, 7.28, 14.28], [3.64, 7.28, 16.86], [5.46, 9.1, 16.86], [5.46, 9.08, 19.48], [3.63, 7.3, 19.49], [3.61, 7.11, 22.08], [5.47, 9.04, 22.11], [0.14, 10.47, 43.83], [3.52, 10.47, 43.83], [5.47, 8.99, 43.64], [1.83, 9.36, 43.45], [3.27, 7.84, 43.15], [0.39, 7.84, 43.15], [3.69, 0.95, 41.77], [7.24, 0.95, 41.79], [3.57, 6.45, 41.68], [0.09, 6.46, 41.68], [5.47, 10.16, 41.73], [1.83, 2.18, 41.67], [1.83, 5.46, 41.89], [5.47, 6.44, 42.31], [1.83, 10.07, 41.63], [5.47, 2.53, 41.71], [3.42, 7.77, 40.15], [3.92, 5.03, 40.14], [7.02, 5.03, 40.14], [0.23, 7.77, 40.15], [1.83, 3.62, 39.9], [5.47, 9.29, 39.65], [1.83, 9.14, 39.74], [5.47, 3.62, 39.91], [0.33, 10.47, 39.41], [6.96, 2.27, 39.42], [3.98, 2.26, 39.42], [3.33, 10.47, 39.41], [0.01, 6.38, 37.86], [3.65, 6.39, 37.86], [0.01, 0.93, 37.86], [3.65, 0.93, 37.86], [1.83, 4.98, 37.86], [5.47, 7.79, 37.86], [5.47, 10.92, 37.86], [1.83, 1.86, 37.87], [5.47, 4.51, 37.86], [1.83, 8.26, 37.86], [6.98, 2.27, 36.26], [0.32, 10.51, 36.26], [3.34, 10.5, 36.26], [3.95, 2.27, 36.26], [5.47, 9.12, 35.93], [1.83, 3.66, 35.93], [5.47, 3.66, 35.93], [1.83, 9.12, 35.93], [3.95, 5.04, 35.6], [3.34, 7.73, 35.6], [0.31, 7.73, 35.6], [6.98, 5.04, 35.6], [3.65, 0.92, 34.0], [0.01, 0.93, 34.0], [3.65, 6.39, 34.0], [0.01, 6.39, 34.0], [5.47, 10.44, 34.0], [1.83, 2.33, 34.0], [1.83, 5.46, 34.0], [5.47, 7.32, 34.0], [1.83, 9.97, 34.0], [5.47, 2.8, 34.0], [3.34, 7.73, 32.4], [3.96, 5.05, 32.4], [6.98, 5.04, 32.4], [0.31, 7.73, 32.39], [1.83, 3.66, 32.07], [5.47, 9.12, 32.07], [1.83, 9.12, 32.07], [5.47, 3.66, 32.07], [0.31, 10.5, 31.74], [6.98, 2.27, 31.74], [3.95, 2.27, 31.74], [3.34, 10.5, 31.74], [0.01, 6.38, 30.14], [3.65, 6.39, 30.14], [0.01, 0.93, 30.14], [3.65, 0.93, 30.14], [1.83, 4.98, 30.14], [5.47, 7.79, 30.14], [5.47, 10.92, 30.13], [1.83, 1.86, 30.14], [5.47, 4.51, 30.14], [1.83, 8.26, 30.14], [6.96, 2.28, 28.58], [0.33, 10.49, 28.58], [3.32, 10.49, 28.58], [3.97, 2.28, 28.58], [5.47, 9.28, 28.36], [1.83, 3.62, 28.11], [5.47, 3.61, 28.06], [1.83, 9.15, 28.19], [3.9, 5.03, 27.82], [3.43, 7.78, 27.79], [0.22, 7.78, 27.78], [7.03, 5.03, 27.82], [3.66, 0.92, 26.29], [7.28, 0.92, 26.29], [3.57, 6.43, 26.3], [0.09, 6.43, 26.3], [5.47, 10.29, 26.37], [1.83, 2.25, 26.29], [1.83, 5.46, 26.04], [5.47, 6.45, 25.68], [1.83, 9.97, 26.34], [5.47, 2.57, 26.27], [3.27, 7.73, 24.66], [0.38, 7.72, 24.66], [5.47, 8.97, 24.44], [1.83, 9.28, 24.34], [0.14, 10.52, 24.27], [3.52, 10.52, 24.27]], "largest_force_eV_per_A": 0.041}, "notes_on_the_results": {"warnings": ["La₂Zr₂O₇'s bare levels, and so the dipole, are those of its partly filled plane, and may be far from a real surface's. So may the line-up, where the crystals hardly bond."]}, "run_times": ["structure search with the learned potential PET-MAD and D3 (194 atoms): 336 s on 16 vCPUs (AMD EPYC).", "r²SCAN+rVV10 potentials and edges of a bulk crystal in our DFT code, 2 runs (2 to 22 atoms): 6 to 9 s each on 16 vCPUs (AMD EPYC, Intel Xeon).", "HSE06 band edges of a bulk crystal in our DFT code (2 atoms): 6 s on 16 vCPUs (Intel Xeon).", "HSE06 band edges of a bulk crystal in our DFT code (22 atoms): 13 s on 60 vCPUs (AMD EPYC).", "r²SCAN+rVV10 relaxation of a slab in our DFT code, 3 runs (84 to 194 atoms): 48 to 325 s each on 16 vCPUs (AMD EPYC, Intel Xeon).", "r²SCAN+rVV10 single point of a slab in our DFT code, 3 runs (84 to 194 atoms): 36 to 235 s each on 16 vCPUs (AMD EPYC)."]}